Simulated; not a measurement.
{"series": "Adsorption of the disubstituted silanes, SiH2X2, on Ge(100)-(2×1), with one OH and one H on each dimer, and every OH on the same side of the row", "what_changes": "the group X", "about": "These values are gathered from the members' own records, and the series may have further members that aren't given here. A pair of members is compared in the methods that have both. The methods disagree on it if two put it in opposite orders, each by more than any stated margin, and it's otherwise too close to tell if one is within that margin. Signs are counted likewise. A percentage is null where the mean size is within the margin. Agreement between methods doesn't show that they're right.", "quantities": [{"quantity": "adsorption energy, in eV", "methods_and_checks": ["Plane-wave PAW DFT, with one adsorbate in a periodic slab's cell. A learned potential proposed the poses, r²SCAN+rVV10 relaxed the best, and the other functionals took its lowest structure, which they relaxed again on metals and left as it was elsewhere, so another form may be lower in them. Each value is for the lowest structure found in which the adsorbate stays whole, counted from the clean slab and the free adsorbate, and is negative for binding. A member that reacted in every start, or in effect in its lowest structure, is missing. Reactions weren't searched for and no barrier was calculated, so a member with no remark on a lower product may be only metastable too. Members can also differ in their cell, as each one's coverage shows, and unlike surfaces in their slab's thickness and in how fully they're ended."], "members": [{"member": "SiH2Cl2", "note": "0.8 per nm²; Si bonded to the surface's O at 1.97 Å, hydrogen-bonded; the search also met a lower product of a reaction, at -1.59 eV in r²SCAN+rVV10; its class is unchecked against measurements", "r²SCAN+rVV10": -0.57, "rev-vdW-DF2": -0.52, "RPBE-D3": -0.36, "HSE06-D3": -0.64, "ωB97M-V": -0.63}, {"member": "SiH2I2", "note": "0.8 per nm²; Si bonded to the surface's O at 1.93 Å, hydrogen-bonded; the search also met a lower product of a reaction, at -2.78 eV in r²SCAN+rVV10; its class is unchecked against measurements", "r²SCAN+rVV10": -0.65, "rev-vdW-DF2": -0.62, "RPBE-D3": -0.48, "HSE06-D3": -0.85, "ωB97M-V": -0.72}, {"member": "SiH2(NEt2)2", "note": "0.4 per nm²; hydrogen-bonded; the search also met a lower product of a reaction, at -1.85 eV in r²SCAN+rVV10; its class is unchecked against measurements", "r²SCAN+rVV10": -0.85, "rev-vdW-DF2": -0.8, "RPBE-D3": -0.75, "HSE06-D3": -0.9, "ωB97M-V": -0.87}, {"member": "SiH2(NHtBu)2", "note": "0.4 per nm²; hydrogen-bonded; the search also met a lower product of a reaction, at -1.60 eV in r²SCAN+rVV10; its class is unchecked against measurements", "r²SCAN+rVV10": -0.98, "rev-vdW-DF2": -0.93, "RPBE-D3": -0.9, "HSE06-D3": -1.05, "ωB97M-V": -0.98}], "agreement": {"margin": 0.05, "all methods": {"on_each_member's_sign": {"agree": 4, "disagree": 0}, "on_each_pair's_order": {"agree": 5, "disagree": 0, "too_close_to_tell": 1}}, "rev-vdW-DF2 against r²SCAN+rVV10": {"on_each_member's_sign": {"agree": 4, "disagree": 0}, "on_each_pair's_order": {"agree": 6, "disagree": 0}, "mean_difference": 0.045, "mean_absolute_difference_as_percent_of_the_mean_size": 5.9, "mean_absolute_difference_in_changes_between_members_as_percent_of_their_mean_size": 4.2}, "RPBE-D3 against r²SCAN+rVV10": {"on_each_member's_sign": {"agree": 4, "disagree": 0}, "on_each_pair's_order": {"agree": 6, "disagree": 0}, "mean_difference": 0.14, "mean_absolute_difference_as_percent_of_the_mean_size": 18.4, "mean_absolute_difference_in_changes_between_members_as_percent_of_their_mean_size": 32.2}, "HSE06-D3 against r²SCAN+rVV10": {"on_each_member's_sign": {"agree": 4, "disagree": 0}, "on_each_pair's_order": {"agree": 5, "disagree": 0, "too_close_to_tell": 1}, "mean_difference": -0.0975, "mean_absolute_difference_as_percent_of_the_mean_size": 12.8, "mean_absolute_difference_in_changes_between_members_as_percent_of_their_mean_size": 31.5}, "ωB97M-V against r²SCAN+rVV10": {"on_each_member's_sign": {"agree": 4, "disagree": 0}, "on_each_pair's_order": {"agree": 6, "disagree": 0}, "mean_difference": -0.0375, "mean_absolute_difference_as_percent_of_the_mean_size": 4.9, "mean_absolute_difference_in_changes_between_members_as_percent_of_their_mean_size": 17.5}}}]}